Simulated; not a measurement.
{"formula": "LaPt4Zn", "space_group": "Cmmm", "property": "plasma frequency and Fermi velocity", "method": {"name": "r²SCAN", "program": "The DFT code and BoltzTraP2 26.3.1", "known_error": "In our tests on 28 metals, its plasma frequencies missed the measured ones by 13% in the median and were mostly too high, most of all in the magnets Fe and FeSn, at 1.7 and 2.6 times the measured."}, "notes": ["BoltzTraP2 interpolated the bands from 819 irreducible k-points. The sums over the Fermi surface are at 300 K, without spin–orbit coupling. The plasma frequency is Drude's, unscreened. All electrons are taken to have one mean free path λ, which isn't calculated. Correlations that make electrons heavier are left out."], "caution": "The crystal's structure or ground state is in some doubt; see the notes after the results.", "values": {"plasma_frequency_eV": 5.25, "rms_fermi_velocity_1e5_m_per_s": 6.86, "resistivity_times_mean_free_path_1e-16_ohm_m2": 12.8, "lowest_plasma_frequency_eV": 4.56, "highest_plasma_frequency_eV": 6.03, "resistivity_times_mean_free_path_along_best_axis_1e-16_ohm_m2": 10.0, "resistivity_times_mean_free_path_along_worst_axis_1e-16_ohm_m2": 16.8}, "structure": {"cell": {"a": 5.534, "b": 8.949, "c": 4.432}, "sites": [["La", "2a", 0, 0, 0], ["Pt", "4f", 0.25, 0.25, 0.5], ["Pt", "4i", 0, 0.3345, 0], ["Zn", "2c", 0.5, 0, 0.5]], "relaxed_in": "r²SCAN", "starting_structure": "a guess, made by putting other elements into another crystal's structure, and relaxing or resizing it with learned potentials"}, "ground_state": {"method": "r²SCAN", "program": "dft", "energy_above_hull_meV_per_atom": 0, "magnetic_order": "none"}, "notes_on_the_results": {"notes": ["The plasma frequency is 6.03 eV along c, 5.06 along a and 4.56 along b, with a root mean square of 5.25. On their own k-mesh, these sums have 0.41 states per eV and atom at the Fermi level.", "The resistivity times λ is 10.0 × 10⁻¹⁶ Ω m² along c, 13.4 along a and 16.8 along b, with a harmonic mean of 12.8.", "The remaining notes are on the crystal's structure and ground state.", "Learned potentials relaxed some other structures of this formula and put them higher, and DFT didn't calculate them, so one may still be lower."]}, "run_times": {"this_property": ["r²SCAN single point with band energies (6 atoms, 420 k-points, bands at 120 k-points): 20 s on 4 vCPUs (AMD EPYC).", "r²SCAN single point with band energies, 4 runs (6 atoms, 420 k-points): from 9 s (bands at 315 k-points) to 19 s (bands at 819 k-points) on 16 vCPUs (AMD EPYC), summing to 49 s.", "BoltzTraP2, band interpolation and Boltzmann transport, 3 runs (6 atoms): from 6 s (5 bands, 120 irreducible k-points) to 7 s (4 bands, 819 irreducible k-points) on 4 vCPUs (AMD EPYC), summing to 19 s.", "Together these used 16 vCPU-minutes."]}}